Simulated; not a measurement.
{"material": "P-3m1 NiTe₂(0001) on R-3m KNdTe₂(0001)", "family": "metals on semiconductors and insulators", "design": {"substrate": "KNdTe2", "film": "NiTe2", "fit": 1}, "method": "One abrupt interface between two stoichiometric slabs in vacuum, at 0 K, with the film strained to the substrate. Indices are on the axes of each space group's standard setting. Each crystal was relaxed beforehand in r²SCAN+rVV10 in VASP. The learned potential PET-MAD ranked its faces and endings, and with D3 chose the arrangement, and but for magnetic metals and some other magnets set the film's thinning and inner displacements and each slab's far face, which DFT holds as they are. r²SCAN+rVV10 in our DFT code (PAW, 480 eV, dipole correction) relaxed up to 6 Å on each side of the interface, and the same atoms of each slab alone, for up to three pairs of endings. The values are those of the pair with the highest work of separation less the cost of its two cuts, which is the potential's less what the bare slabs gain in DFT. Band edges are those of the unstrained bulk crystals in HSE06, plus any spin–orbit shift from r²SCAN in VASP, lined up by the atoms' potentials in each slab's middle, and followed to the interface along any field there.", "check_against_measurements": {"summary": "The barriers were compared with published measurements on 249 pairs, whatever face was measured and with a pair's two barriers related by its measured gap, and were 0.45 eV off for electrons and 0.53 for holes (root mean square), with the largest misses on wide gaps. Their differences between two substrates under one metal beat predicting none, though for electrons only narrowly without the gaps of over 5 eV, but those between two metals on one substrate didn't: they were 0.44 eV off against 0.38, though 70% of those measured at 0.2 eV or more had the right sign. The works were compared with those of 62 pairs, mostly from liquid drops on ceramics or glass and then raised by 28% (the median by which the solid metals' calculated surface energies exceed their liquids' measured surface tensions), and were 0.76 J/m² too high on average, most of all on nitrides, SiC and diamond, and their differences were worse than predicting none (1.04 against 0.54 J/m²). The dipole is unchecked. Where two metals' barriers were calculated to differ by 0.65 eV or more, the measured difference was typically a third of that, so a ranking of metals is the calculation's, and may not hold in real contacts. The 25 electron barriers that were calculated at 0.6 eV or less, with 1.5 eV or more for holes, were 0.5 eV too low on average. About a fifth of the library was added after this comparison: most of its magnets, ordered alloys and semimetals, every crystal of over 24 atoms, and those with Pr, Nd or a noble gas. Eleven electron barriers with those metals, seven of them Cr's, were then 0.77 eV off, or 0.43 without Cr on BN, which was 2.2 eV too low. Three more were stopped unfinished.", "properties": {"electron barrier": {"bar": "missed, with an error in a change of substrate of 0.63 eV, against a bar of 0.40 and 1.31 for predicting no change", "least_change_taken_as_resolved": "0.65 eV"}, "hole barrier": {"bar": "missed, with an error in a change of substrate of 0.80 eV, against a bar of 0.40 and 1.71 for predicting no change", "least_change_taken_as_resolved": "0.8 eV"}}, "failed": {"a barrier's change between two metals on one substrate": "an error of 0.44 eV, against a bar of 0.40 and 0.38 for predicting no change", "work of separation": "an error in a change of 1.04 J/m², against a bar of 0.45 and 0.54 for predicting no change"}}, "known_limit": "Against measurements of liquid metals on crystals with a gap, this method's works of separation did worse than predicting no change. They are those of ideal, clean faces, and can be many times the measured ones, above all on diamond, SiC and nitrides.", "warnings": ["The 4f electrons of Nd are held in the core, as for a trivalent atom, by pslibrary's PAW files with an added f projector that was set by agreement with VASP.", "In real KNdTe₂, 4f levels can lie inside this gap, which may then be narrower, and neither code has them.", "Nothing tests how far the two crystals would react in time, or whether this interface could be grown. Other faces, endings or oxygen contents can give very different values."], "caution": "Some of these results are doubtful; see the notes after them.", "substrate": {"formula": "KNdTe2", "space_group": "R-3m", "lattice_lengths_A": [4.596, 4.596, 24.346], "face": "(0001)", "cells_in_the_ending": 2, "outer_planes_before_relaxing": "K, Te₂ at 2.3 Å", "on_the_relaxed_bare_face": "each element's outermost atom lies at a depth of 0.0 Å for K, 1.9 Å for Te and 3.7 Å for Nd", "hse06_gap_eV": 1.59, "r2scan_rvv10_gap_without_spin_orbit_coupling_eV": 1.52, "spin_orbit_coupling_included": true, "bare_ionisation_energy_eV": 2.22, "bare_electron_affinity_eV": 0.64}, "film": {"formula": "NiTe2", "space_group": "P-3m1", "lattice_lengths_A": [3.849, 3.849, 5.288], "face": "(0001)", "cells_in_the_ending": 1, "outer_planes_before_relaxing": "Te, Ni at 1.3 Å, Te at 2.6 Å", "on_the_relaxed_bare_face": "each element's outermost atom lies at a depth of 0.0 Å for Te and 1.3 Å for Ni", "note": "The lattice lengths are the unstrained crystal's, and the bare levels the strained film's.", "bare_work_function_eV": 4.72}, "fit": "8 cells of NiTe₂(0001) on 6 of KNdTe₂(0001), with [11-20] along [1-100], in 109.7 Å² and 144 atoms; the film is strained by +3.4% and +3.4% in the plane and −4.7% along its normal", "values": {"electron_barrier_eV": 1.77, "hole_barrier_eV": -0.18, "work_of_separation_J_per_m2": 0.29, "shortest_distance_across_A": 3.36, "interface_dipole_eV": 2.32}, "standard_errors": {"electron_barrier_eV": 0.2, "hole_barrier_eV": 0.2, "interface_dipole_eV": 0.2}, "definitions": {"electron_barrier_eV": "The substrate's conduction edge less the Fermi level.", "hole_barrier_eV": "The Fermi level less the substrate's valence edge.", "work_of_separation_J_per_m2": "The energy to part the interface into two relaxed slabs, with the film still strained.", "shortest_distance_across_A": "The shortest distance between an atom of the substrate and one of the film.", "interface_dipole_eV": "How far joining raises the film's levels against the substrate's, from where a common vacuum level puts them.", "standard_errors": "Rough allowances for tied endings, a field in a slab, charge in r²SCAN's bands or a semimetal's gap on the k-mesh. They aren't statistical, and leave out the method's own error."}, "search": ["the learned potential PET-MAD, with D3's dispersion, relaxed 32 placings, and has a work of separation of 0.42 J/m² for this one", "KNdTe₂(0001) is made neutral by a partly filled outer plane, and ends, before relaxing and in 2 cells of its face, in K, Te₂ at 2.3 Å", "NiTe₂ ends, before relaxing and in one cell of its face, in Te, Ni at 1.3 Å, Te at 2.6 Å", "the potential has no spin, and was given La in place of Nd"], "other_endings": [], "bonding": "shortest distance across 3.36 Å (Te–K, the film's atom first); contacts within 1.17 times their covalent radii and 0.7 Å of both atoms' shortest: Te–K 4.6 per nm² at 3.36–3.87 Å", "structure": {"cell_A": [[-6.893, -3.98, 0.0], [6.893, -11.94, 0.0], [0.0, 0.0, 53.76]], "symbols": "K Te Te Nd Nd Te Te K K Te Te Nd Nd Te Te K K Te Te Nd Nd Te Te K K Te Te Nd Nd Te Te K K Te Te Nd Nd Te Te K K Te Te Nd Nd Te Te K K Te Te Nd Nd Te Te K K Te Te Nd Nd Te Te K K Te Te Nd Nd Te Te K Te Ni Te Te Ni Te Te Ni Te Te Ni Te Te Ni Te Te Ni Te Te Ni Te Te Ni Te Te Ni Te Te Ni Te Te Ni Te Te Ni Te Te Ni Te Te Ni Te Te Ni Te Te Ni Te Te Ni Te Te Ni Te Te Ni Te Te Ni Te Te Ni Te Te Ni Te Te Ni Te Te Ni Te", "substrate_atoms": 72, "positions_from_the_learned_potential_A": [[-0.02, -7.98, 7.09], [-2.32, -9.3, 9.04], [2.32, -9.28, 9.01], [2.31, -6.63, 10.85], [-0.02, -10.63, 10.85], [-0.0, -7.96, 12.66], [4.6, -7.96, 12.66], [2.3, -9.29, 14.95], [-2.3, -9.29, 14.95], [0.0, -10.61, 17.23], [2.3, -6.63, 17.23], [4.6, -7.96, 19.0], [-0.0, -7.96, 19.0], [2.3, -9.29, 20.78], [-2.3, -9.29, 20.78], [2.3, -6.63, 23.06], [-0.0, -10.61, 23.06], [0.0, -7.96, 25.35], [-2.3, -11.94, 25.35], [-2.32, -9.28, 27.18], [2.31, -9.28, 27.17], [2.31, -6.62, 28.92], [-0.04, -10.59, 28.93], [0.11, -7.89, 31.09], [-2.32, -4.0, 7.09], [-4.62, -5.32, 9.04], [0.02, -5.3, 9.01], [0.02, -2.65, 10.85], [-2.32, -6.65, 10.85], [-2.3, -3.98, 12.66], [2.3, -3.98, 12.66], [-0.0, -5.31, 14.95], [-4.6, -5.31, 14.95], [-2.3, -6.63, 17.23], [0.0, -2.65, 17.23], [2.3, -3.98, 19.0], [-2.3, -3.98, 19.0], [-0.0, -5.31, 20.78], [-4.6, -5.31, 20.78], [-0.0, -2.65, 23.06], [-2.3, -6.63, 23.06], [-2.3, -3.98, 25.35], [-4.6, -7.96, 25.35], [-4.59, -5.32, 27.19], [0.02, -5.3, 27.17], [0.03, -2.64, 28.91], [-2.29, -6.63, 28.97], [-2.09, -3.96, 31.09], [2.27, -11.96, 7.09], [-0.02, -13.28, 9.04], [-2.28, -1.32, 9.01], [4.61, -10.61, 10.85], [-4.62, -2.67, 10.85], [2.3, -11.94, 12.66], [6.89, -11.94, 12.66], [4.6, -13.27, 14.95], [-0.0, -13.27, 14.95], [2.3, -14.59, 17.23], [4.6, -10.61, 17.23], [6.89, -11.94, 19.0], [2.3, -11.94, 19.0], [4.6, -13.27, 20.78], [-0.0, -13.27, 20.78], [4.6, -10.61, 23.06], [2.3, -14.59, 23.06], [2.3, -11.94, 25.35], [0.0, -15.92, 25.35], [-0.02, -13.29, 27.21], [-2.28, -1.32, 27.18], [4.58, -10.62, 28.97], [-4.58, -2.69, 28.96], [2.04, -12.03, 31.02], [5.45, -11.7, 46.67], [-6.04, -3.74, 45.41], [-0.29, -13.69, 44.19], [5.45, -11.7, 41.56], [-6.04, -3.74, 40.32], [-0.3, -13.69, 39.08], [5.46, -11.71, 36.5], [-6.07, -3.75, 35.24], [-0.3, -13.69, 33.96], [-1.44, -11.7, 46.67], [0.86, -11.7, 45.41], [-0.29, -9.71, 44.19], [-1.44, -11.7, 41.56], [0.85, -11.7, 40.32], [-0.3, -9.71, 39.08], [-1.45, -11.7, 36.48], [0.85, -11.71, 35.25], [-0.3, -9.76, 33.97], [2.0, -13.69, 46.67], [-2.59, -1.75, 45.41], [3.15, -11.7, 44.19], [2.0, -13.69, 41.56], [-2.6, -1.75, 40.32], [3.15, -11.7, 39.08], [1.98, -13.7, 36.5], [-2.6, -1.76, 35.27], [3.19, -11.69, 34.08], [2.0, -9.71, 46.67], [4.3, -9.71, 45.41], [3.15, -7.72, 44.19], [2.0, -9.71, 41.56], [4.3, -9.71, 40.32], [3.15, -7.72, 39.08], [1.99, -9.68, 36.47], [4.31, -9.69, 35.25], [3.15, -7.73, 33.94], [2.0, -5.73, 46.67], [-2.59, -9.71, 45.41], [-3.74, -7.72, 44.19], [2.0, -5.73, 41.56], [-2.6, -9.71, 40.32], [-3.74, -7.72, 39.08], [2.0, -5.74, 36.43], [-2.61, -9.72, 35.19], [-3.76, -7.72, 33.94], [-4.89, -5.73, 46.67], [-2.59, -5.73, 45.41], [-3.74, -3.74, 44.19], [-4.89, -5.73, 41.56], [-2.6, -5.73, 40.32], [-3.74, -3.74, 39.08], [-4.91, -5.77, 36.45], [-2.61, -5.74, 35.21], [-3.79, -3.73, 34.02], [-1.44, -7.72, 46.67], [0.86, -7.72, 45.41], [-0.29, -5.73, 44.19], [-1.44, -7.72, 41.56], [0.85, -7.72, 40.32], [-0.3, -5.73, 39.08], [-1.46, -7.73, 36.43], [0.84, -7.73, 35.19], [-0.32, -5.72, 33.93], [-1.44, -3.74, 46.67], [0.86, -3.74, 45.41], [-0.29, -1.75, 44.19], [-1.44, -3.74, 41.56], [0.85, -3.74, 40.32], [-0.3, -1.75, 39.08], [-1.45, -3.75, 36.47], [0.84, -3.75, 35.19], [-0.33, -1.76, 33.97]], "relaxed_positions_A": [[-0.02, -7.98, 7.09], [-2.32, -9.3, 9.04], [2.32, -9.28, 9.01], [2.31, -6.63, 10.85], [-0.02, -10.63, 10.85], [0.0, -7.96, 12.66], [4.6, -7.96, 12.66], [2.3, -9.29, 14.95], [-2.3, -9.29, 14.95], [0.0, -10.61, 17.23], [2.3, -6.63, 17.23], [4.6, -7.96, 19.0], [0.0, -7.96, 19.0], [2.3, -9.29, 20.78], [-2.3, -9.29, 20.78], [2.3, -6.63, 23.06], [0.0, -10.61, 23.06], [0.0, -7.96, 25.35], [-2.3, -11.94, 25.35], [-2.32, -9.28, 27.12], [2.32, -9.28, 27.15], [2.33, -6.61, 28.88], [-0.05, -10.6, 28.86], [0.08, -7.91, 30.98], [-2.32, -4.0, 7.09], [-4.62, -5.32, 9.04], [0.02, -5.3, 9.01], [0.02, -2.65, 10.85], [-2.32, -6.65, 10.85], [-2.3, -3.98, 12.66], [2.3, -3.98, 12.66], [0.0, -5.31, 14.95], [-4.6, -5.31, 14.95], [-2.3, -6.63, 17.23], [0.0, -2.65, 17.23], [2.3, -3.98, 19.0], [-2.3, -3.98, 19.0], [0.0, -5.31, 20.78], [-4.6, -5.31, 20.78], [0.0, -2.65, 23.06], [-2.3, -6.63, 23.06], [-2.3, -3.98, 25.35], [-4.6, -7.96, 25.35], [-4.59, -5.32, 27.12], [0.02, -5.3, 27.14], [0.05, -2.63, 28.87], [-2.3, -6.64, 28.89], [-2.14, -3.98, 30.97], [2.27, -11.96, 7.09], [-0.02, -13.28, 9.04], [-2.28, -1.32, 9.01], [4.61, -10.61, 10.85], [-4.62, -2.67, 10.85], [2.3, -11.94, 12.66], [6.89, -11.94, 12.66], [4.6, -13.27, 14.95], [0.0, -13.27, 14.95], [2.3, -14.59, 17.23], [4.6, -10.61, 17.23], [6.89, -11.94, 19.0], [2.3, -11.94, 19.0], [4.6, -13.27, 20.78], [0.0, -13.27, 20.78], [4.6, -10.61, 23.06], [2.3, -14.59, 23.06], [2.3, -11.94, 25.35], [0.0, -15.92, 25.35], [-0.03, -13.29, 27.14], [-2.28, -1.31, 27.15], [4.59, -10.61, 28.93], [-4.6, -2.7, 28.88], [2.07, -12.04, 30.91], [5.46, -11.73, 46.63], [-6.03, -3.77, 45.37], [-0.28, -13.72, 44.15], [5.46, -11.73, 41.52], [-6.03, -3.77, 40.28], [-0.29, -13.72, 39.03], [5.45, -11.7, 36.53], [-6.07, -3.75, 35.24], [-0.29, -13.7, 33.97], [-1.43, -11.73, 46.63], [0.86, -11.73, 45.37], [-0.28, -9.74, 44.15], [-1.44, -11.73, 41.52], [0.86, -11.73, 40.28], [-0.29, -9.74, 39.03], [-1.46, -11.69, 36.49], [0.86, -11.71, 35.25], [-0.29, -9.76, 33.95], [2.01, -13.72, 46.63], [-2.58, -1.78, 45.37], [3.16, -11.73, 44.15], [2.01, -13.72, 41.52], [-2.59, -1.78, 40.28], [3.16, -11.73, 39.03], [1.97, -13.69, 36.52], [-2.59, -1.76, 35.27], [3.19, -11.7, 34.05], [2.01, -9.74, 46.63], [4.31, -9.74, 45.37], [3.16, -7.75, 44.15], [2.01, -9.74, 41.52], [4.31, -9.74, 40.28], [3.16, -7.75, 39.03], [1.99, -9.68, 36.48], [4.31, -9.7, 35.25], [3.14, -7.75, 33.93], [2.01, -5.76, 46.63], [-2.58, -9.74, 45.37], [-3.73, -7.75, 44.15], [2.01, -5.76, 41.52], [-2.59, -9.74, 40.28], [-3.74, -7.75, 39.03], [1.99, -5.73, 36.44], [-2.61, -9.72, 35.19], [-3.74, -7.73, 33.93], [-4.88, -5.76, 46.63], [-2.58, -5.76, 45.37], [-3.73, -3.77, 44.15], [-4.88, -5.76, 41.52], [-2.59, -5.76, 40.28], [-3.74, -3.77, 39.03], [-4.91, -5.75, 36.47], [-2.61, -5.74, 35.2], [-3.79, -3.72, 34.0], [-1.43, -7.75, 46.63], [0.86, -7.75, 45.37], [-0.28, -5.76, 44.15], [-1.44, -7.75, 41.52], [0.86, -7.75, 40.28], [-0.29, -5.76, 39.03], [-1.47, -7.72, 36.44], [0.84, -7.73, 35.18], [-0.32, -5.72, 33.91], [-1.43, -3.77, 46.63], [0.86, -3.77, 45.37], [-0.28, -1.78, 44.15], [-1.44, -3.77, 41.52], [0.86, -3.77, 40.28], [-0.29, -1.78, 39.03], [-1.45, -3.75, 36.48], [0.85, -3.75, 35.19], [-0.32, -1.76, 33.96]], "largest_force_eV_per_A": 0.028}, "notes_on_the_results": {"warnings": ["KNdTe₂'s bare levels, and so the dipole, are those of its partly filled plane, and may be far from a real surface's. So may the line-up, where the crystals hardly bond.", "The Fermi level has reached r²SCAN's own valence band, whose carriers hold it back, so the barriers are less sure. The edges are read just behind the relaxed atoms.", "A negative barrier's size isn't reliable, since the edges were corrected after the charge had settled, and the k-mesh misses the band's extremum. It means that there is little or no barrier, and that the other is about the gap."]}, "run_times": ["structure search with the learned potential PET-MAD and D3 (144 atoms): 101 s on 16 vCPUs (AMD EPYC).", "r²SCAN+rVV10 potentials and edges of a bulk crystal in our DFT code (4 atoms): 5 s on 16 vCPUs (AMD EPYC).", "HSE06 band edges of a bulk crystal in our DFT code (4 atoms): 37 s on 16 vCPUs (AMD EPYC).", "r²SCAN+rVV10 relaxation of a slab in our DFT code, 3 runs (72 to 144 atoms): 74 to 1,570 s each on 16 vCPUs (AMD EPYC, Intel Xeon).", "r²SCAN+rVV10 single point of a slab in our DFT code, 3 runs (72 to 144 atoms): 76 to 564 s each on 16 vCPUs (AMD EPYC, Intel Xeon)."]}